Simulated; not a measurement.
{"formula": "CH4FrN3", "space_group": "Pnma", "property": "band gap", "method": {"name": "HSE06, without phonons or spin–orbit coupling, but for the values that name the coupling", "program": "dft", "known_error": "In our tests on crystals other than halides to which it gave 4 to 6 eV, HSE06 missed 14 measured band gaps by 0.4 eV on average, nearly always too narrow, and 28 edges of absorption by as much, either way."}, "notes": ["HSE06's band edges were sought on its k-mesh, at points where the ground state's bands lie at or near their edges, and where its own levels pointed to a narrower gap. So a place that symmetry doesn't fix is usually taken from those bands, and is only rough.", "The change that spin–orbit coupling makes to the gap is from HSE06 made self-consistent with it.", "Coordinates of k are in the reciprocal axes of the conventional cell.", "The remaining notes are on the crystal's structure and ground state.", "Nearly all the compounds of Fr from which the hull is built are copies of like elements' compounds, so a missing competing phase is likelier than usual."], "values": {"band_gap_eV": 5.03, "gap_type": "indirect, but nearly direct", "valence_top_at": "near k = (0, 0.25, 0)", "conduction_bottom_at": "Γ", "least_direct_gap_eV": 5.05, "least_direct_gap_at": "Γ", "band_gap_with_spin_orbit_eV": 5.03, "least_direct_gap_with_spin_orbit_eV": 5.05}, "structure": {"cell": {"a": 7.154, "b": 7.262, "c": 7.911}, "sites": [["Fr", "4c", 0.0133, 0.25, 0.0829], ["C", "4c", 0.114, 0.25, 0.6319], ["N", "4c", 0.4725, 0.25, 0.9864], ["N", "8d", 0.1735, 0.0835, 0.6814], ["H", "8d", 0.0641, 0.6294, 0.5443], ["H", "8d", 0.2225, 0.6025, 0.268]], "relaxed_in": "r²SCAN+rVV10", "starting_structure": "a guess, made by putting other elements into another crystal's structure, with its cell estimated from like compounds, by learned potentials and a fit to DFT's volumes"}, "ground_state": {"method": "r²SCAN+rVV10", "program": "dft", "energy_above_hull_meV_per_atom": 0, "band_gap_eV": 4.22, "band_gap_with_spin_orbit_eV": 4.23, "magnetic_order": "none"}, "notes_on_the_results": {"notes": ["At their nearest, the two edges' k-points lie 0.22 Å⁻¹ apart."]}, "run_times": {"this_property": ["HSE06 single point with band energies, 2 runs (36 atoms, 3×3×3 k-mesh): 21 s (bands at 1 k-point) and 32 s (bands at 8 k-points) on 32 vCPUs (Intel Xeon).", "HSE06+SOC single point with band energies (36 atoms, 3×3×3 k-mesh, bands at 1 k-point): 4.2 h on 8 vCPUs (Intel Xeon).", "Together these used 34 vCPU-hours."]}}